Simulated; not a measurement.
{"title": "Ordered monolayers of R–COOH (R = dodecyl) on bare RuO₂(110)", "method": "Plane-wave PAW DFT in VASP 6.6.1, at 0 K with no vibrations. rev-vdW-DF2 relaxed the structures, and r²SCAN+rVV10, optB88-vdW and BEEF-vdW are single points on those. The three vdW-DFs use VASP's recommended PAW datasets at 500 eV, and r²SCAN+rVV10 harder ones at 600 eV. The single points have real-space projectors, a dipole correction and on a metal a finer mesh of k-points than the relaxations. Smearing is Gaussian, of 0.15 eV on a metal and otherwise 0.03, and energies are extrapolated to none. At each density, rigid molecules with extended chains were packed from random starts, the learned potential PET-MAD-S with D3 relaxed and varied the best of those, and DFT relaxed the lowest few. The free molecule is the lowest of up to four conformers, with its chain extended. A second search on the potential began from the lowest arrangements of the heads and their protons that it had found with ethyl tails.", "known_errors": "This kind of calculation missed our marks against measured monolayers, each of which was compared at its measured density, or else at the one with the lowest energy per molecule. For 33 layers the change of work function was off by 0.5 to 0.6 eV (69 to 87%, by the functional), mostly too negative, which is about as poor as guessing one value. Only 8 of those were measured from a clean face, and there rev-vdW-DF2 was off by 0.4 eV (56%). The tilts of 22 were off by 23° (109%), mostly too large. The thicknesses of 13 were off by 18%, and the densities of 18 by 19%, both mostly too small. The energies are unchecked. A second, harder search of 55 random layers found a packing over 0.1 eV lower for 3 of them, by up to 0.3 eV (16%). It moved their changes of work function, which depend strongly on the packing, by about 0.14 eV (12%) on average, and by up to 1.6 eV. Finer k-points moved 16 layers' energies by at most 0.02 eV (0.3% on average). The layer is a perfect crystal with at most three molecules in its cell, on a flat face. So small a cell can space the heads unevenly, which overstates a layer's crowding. A real layer has disordered chains, domains and pinholes, and may rebuild the face, as thiolates do on Cu, Ag and Au by binding adatoms. The search started from the stated form of the head, with acidic protons free to move, so another form may be lower. No barrier to forming the layer, or to its falling apart, was calculated. The energies leave out the entropy that a gas loses on binding, and any solvent, so they don't by themselves say which density forms. ", "face": {"name": "bare RuO₂(110)", "made": "The slab was cut from the bulk crystal, with 3 trilayers. The lowest is held at the bulk's places. It keeps the lattice constants of r²SCAN+rVV10, and was relaxed again in each layer's own cell.", "caveat": "This slab's lowest state is magnetic in r²SCAN+rVV10, and more weakly so in RPBE, which wasn't checked against a measurement. The values here are with no spin."}, "molecule": {"formula": "C₁₃H₂₆O₂", "smiles": "OC(=O)CCCCCCCCCCCC", "R": "dodecyl"}, "equation": "R–COOH → RCOO* + H*", "notation": "* marks what is on the face, and a negative energy is downhill from the clean face and the gas. The H* is on one of the face's anions. A tilt is from the face's normal, and the thickness runs from the clean face's highest atom to each molecule's highest, both other than H, and is averaged over the cell's molecules. The change of work function is that of the vacuum level over the face, against that under the slab.", "layers": [{"molecules_per_nm²": 5.1, "area_per_molecule_Å²": 19.6, "molecules_in_the_cell": 2, "k_points": "7×7", "energy_of_the_equation_per_molecule_eV": {"rev-vdW-DF2": -2.74, "r²SCAN+rVV10": -2.84, "optB88-vdW": -3.26, "BEEF-vdW": -2.23}, "energy_per_area_in_rev-vdW-DF2_eV_per_nm²": -14.0, "change_of_work_function_eV": {"rev-vdW-DF2": -1.32, "r²SCAN+rVV10": -1.21, "optB88-vdW": -1.29, "BEEF-vdW": -1.2}, "work_function_of_the_clean_slab_eV": {"rev-vdW-DF2": 5.69, "r²SCAN+rVV10": 5.6, "optB88-vdW": 5.75, "BEEF-vdW": 5.78}, "tilt_of_each_tail_degrees": [27, 26], "thickness_Å": 16.0, "gauche_bonds_within_the_cell's_tails": 0, "each_molecule's_bonds_to_the_face_Å": ["none", "O–Ru 2.07, O–Ru 2.10"], "packings_relaxed_with_the_potential": 479, "DFT's_other_packings_above_it_eV_per_molecule": [0.44, 0.46], "doubts": ["Some of these results are doubtful; see the notes after them."], "notes_on_the_results": {"doubts": ["Not every molecule has a bond to the face, going by distances.", "Protons moved as it relaxed. In each cell the molecules have given 1 to the face, where by the equation they give 2. The values are of the relaxed structure.", "A run with spin in rev-vdW-DF2, on the relaxations' k-points, kept 1.0 μB a cell, which the values leave out."]}}, {"molecules_per_nm²": 3.4, "area_per_molecule_Å²": 29.4, "molecules_in_the_cell": 2, "k_points": "5×6", "energy_of_the_equation_per_molecule_eV": {"rev-vdW-DF2": -3.27, "r²SCAN+rVV10": -3.46, "optB88-vdW": -3.77, "BEEF-vdW": -2.71}, "energy_per_area_in_rev-vdW-DF2_eV_per_nm²": -11.1, "change_of_work_function_eV": {"rev-vdW-DF2": -0.87, "r²SCAN+rVV10": -0.76, "optB88-vdW": -0.84, "BEEF-vdW": -0.74}, "work_function_of_the_clean_slab_eV": {"rev-vdW-DF2": 5.68, "r²SCAN+rVV10": 5.61, "optB88-vdW": 5.76, "BEEF-vdW": 5.79}, "tilt_of_each_tail_degrees": [54, 53], "thickness_Å": 10.9, "gauche_bonds_within_the_cell's_tails": 0, "each_molecule's_bonds_to_the_face_Å": ["O–Ru 2.08, O–Ru 2.08", "O–Ru 2.08"], "packings_relaxed_with_the_potential": 476, "DFT's_other_packings_above_it_eV_per_molecule": [0.04, 0.13], "doubts": ["Some of these results are doubtful; see the notes after them."], "notes_on_the_results": {"doubts": ["A run with spin in rev-vdW-DF2, on the relaxations' k-points, kept 1.8 μB a cell, which the values leave out."]}}, {"molecules_per_nm²": 2.55, "area_per_molecule_Å²": 39.2, "molecules_in_the_cell": 1, "k_points": "7×7", "energy_of_the_equation_per_molecule_eV": {"rev-vdW-DF2": -3.59, "r²SCAN+rVV10": -3.81, "optB88-vdW": -4.09, "BEEF-vdW": -3.07}, "energy_per_area_in_rev-vdW-DF2_eV_per_nm²": -9.1, "change_of_work_function_eV": {"rev-vdW-DF2": -0.96, "r²SCAN+rVV10": -0.88, "optB88-vdW": -0.93, "BEEF-vdW": -0.84}, "work_function_of_the_clean_slab_eV": {"rev-vdW-DF2": 5.69, "r²SCAN+rVV10": 5.6, "optB88-vdW": 5.75, "BEEF-vdW": 5.78}, "tilt_of_each_tail_degrees": [62], "thickness_Å": 8.7, "gauche_bonds_within_the_cell's_tails": 1, "each_molecule's_bonds_to_the_face_Å": ["O–Ru 2.08, O–Ru 2.11"], "packings_relaxed_with_the_potential": 233, "DFT's_other_packings_above_it_eV_per_molecule": [0.05, 0.07], "doubts": ["Some of these results are doubtful; see the notes after them."], "notes_on_the_results": {"doubts": ["A run with spin in rev-vdW-DF2, on the relaxations' k-points, kept 1.2 μB a cell, which the values leave out."]}}], "between_the_densities": {"molecules_per_nm²_with_the_lowest_energy_per_molecule": {"rev-vdW-DF2": 2.55, "r²SCAN+rVV10": 2.55, "optB88-vdW": 2.55, "BEEF-vdW": 2.55}, "one_density_is_within_0.05_eV_of_the_lowest_in_every_method": true, "energy_of_each_added_molecule_eV": {"from 2.55 to 3.40 per nm²": {"rev-vdW-DF2": -2.3, "r²SCAN+rVV10": -2.4, "optB88-vdW": -2.8, "BEEF-vdW": -1.6}, "from 3.40 to 5.10 per nm²": {"rev-vdW-DF2": -1.7, "r²SCAN+rVV10": -1.6, "optB88-vdW": -2.2, "BEEF-vdW": -1.3}}, "note": "An added molecule's energy is a small difference between two layers, which magnifies their errors several times."}, "structure_of_one_layer": {"molecules_per_nm²": 3.4, "cell_Å": [[-1.595, 8.712, 0.0], [-6.114, -3.485, 0.0], [0.0, 0.0, 48.0]], "atoms_Å": ["O -5.14 3.48 1.00 held", "Ru -0.80 4.36 2.23 held", "Ru -3.85 2.61 2.23 held", "O -4.94 1.02 2.23 held", "O -2.77 4.21 2.23 held", "O -5.14 3.48 3.46 held", "O -3.36 6.11 4.15", "Ru -5.13 3.50 5.40", "Ru -5.61 0.01 5.38", "O -3.16 3.64 5.37", "O -4.53 1.61 5.41", "O -3.38 6.11 6.62", "O -5.09 3.56 7.33", "Ru -3.29 6.14 8.55", "Ru -3.84 2.66 8.59", "O -4.93 1.06 8.56", "O -2.74 4.24 8.54", "O -5.11 3.53 9.68", "O -2.57 1.74 1.00 held", "Ru -4.34 -0.87 2.23 held", "Ru -1.28 0.87 2.23 held", "O -2.37 -0.73 2.23 held", "O -6.32 -1.02 2.23 held", "O -2.57 1.74 3.46 held", "O -0.78 4.37 4.15", "Ru -2.56 1.75 5.40", "Ru -3.05 -1.73 5.38", "O -0.59 1.90 5.37", "O -1.96 -0.13 5.40", "O -0.78 4.35 6.61", "O -2.54 1.78 7.33", "Ru -0.79 4.44 8.54", "Ru -1.25 0.93 8.58", "O -2.31 -0.69 8.57", "O -6.29 -0.94 8.68", "O -2.58 1.76 9.92", "O 0.00 -0.00 1.00 held", "Ru -3.37 6.10 2.23 held", "Ru -6.42 4.36 2.23 held", "O -1.39 6.24 2.23 held", "O -5.34 5.95 2.23 held", "O 0.00 -0.00 3.46 held", "O -4.33 -0.86 4.14", "Ru 0.01 0.02 5.40", "Ru -2.07 5.24 5.38", "O -5.73 5.38 5.37", "O -7.10 3.36 5.41", "O -4.34 -0.87 6.64", "O 0.05 0.09 7.33", "Ru -4.30 -0.81 8.59", "Ru -6.36 4.43 8.58", "O -1.34 6.33 8.43", "O -5.27 6.04 8.69", "O 0.04 0.04 9.84", "O 0.60 -3.95 10.59", "C -0.27 -3.18 11.14", "O -1.31 -2.66 10.59", "C -0.00 -2.78 12.57", "C 1.27 -1.92 12.66", "C 1.44 -1.28 14.03", "C 2.71 -0.44 14.16", "C 2.82 0.26 15.52", "C 4.08 1.11 15.69", "C 4.16 1.79 17.05", "C 5.42 2.64 17.24", "C 5.51 3.32 18.61", "C 6.77 4.16 18.79", "C 6.87 4.83 20.16", "C 8.13 5.67 20.33", "H -0.87 -2.22 12.93", "H 0.11 -3.69 13.18", "H 2.15 -2.54 12.40", "H 1.23 -1.12 11.90", "H 1.43 -2.07 14.82", "H 0.56 -0.64 14.24", "H 2.73 0.31 13.34", "H 3.60 -1.09 14.00", "H 1.92 0.89 15.67", "H 2.78 -0.50 16.32", "H 4.11 1.88 14.89", "H 4.98 0.48 15.54", "H 4.12 1.02 17.85", "H 3.27 2.43 17.21", "H 6.32 2.01 17.08", "H 5.46 3.41 16.44", "H 5.47 2.55 19.40", "H 4.62 3.95 18.76", "H 7.67 3.53 18.63", "H 6.81 4.94 18.00", "H 5.97 5.46 20.32", "H 6.83 4.05 20.94", "H 8.17 6.16 21.32", "H 8.19 6.46 19.57", "H 9.04 5.05 20.23", "O 0.73 1.50 11.73", "C 1.45 2.53 11.69", "O 2.01 3.03 10.64", "C 1.67 3.27 13.00", "C 2.91 4.16 13.11", "C 3.04 4.75 14.51", "C 4.29 5.62 14.68", "C 4.37 6.28 16.06", "C 5.63 7.12 16.26", "C 5.69 7.80 17.63", "C 6.96 8.64 17.83", "C 7.03 9.31 19.20", "C 8.31 10.13 19.40", "C 8.40 10.79 20.78", "C 9.66 11.63 20.96", "H 0.75 3.87 13.15", "H 1.66 2.51 13.80", "H 3.82 3.58 12.85", "H 2.85 4.99 12.38", "H 3.06 3.94 15.26", "H 2.14 5.35 14.74", "H 4.30 6.39 13.89", "H 5.20 5.00 14.50", "H 3.48 6.90 16.21", "H 4.33 5.50 16.84", "H 5.68 7.90 15.46", "H 6.53 6.49 16.12", "H 5.63 7.03 18.42", "H 4.80 8.44 17.76", "H 7.85 8.00 17.68", "H 7.01 9.41 17.04", "H 6.97 8.54 19.99", "H 6.15 9.96 19.34", "H 9.19 9.48 19.25", "H 8.37 10.91 18.62", "H 7.50 11.42 20.93", "H 8.35 10.01 21.56", "H 9.70 12.11 21.95", "H 9.72 12.42 20.20", "H 10.57 11.01 20.85", "H -3.05 1.04 10.43", "H 0.38 0.67 10.62"]}, "run_times": ["rev-vdW-DF2 relaxation of a molecule in VASP, with the learned potential PET-MAD-S choosing the steps, 2 runs (41 atoms): 335 to 336 s each on 32 vCPUs (AMD EPYC).", "single points of a molecule in VASP, in rev-vdW-DF2, optB88-vdW, BEEF-vdW (41 atoms): 373 s on 32 vCPUs (AMD EPYC).", "single points of a molecule in VASP, in r²SCAN+rVV10 (41 atoms): 443 s on 32 vCPUs (AMD EPYC).", "search over packings with the learned potential PET-MAD-S and D3, 12 runs (58 to 136 atoms): 557 to 1,992 s each on 32 vCPUs (AMD EPYC, Intel Xeon).", "rev-vdW-DF2 relaxation in VASP, with the learned potential PET-MAD-S choosing the steps, 13 runs (54 to 136 atoms): 2,254 to 8,802 s each on 32 vCPUs (AMD EPYC, Intel Xeon).", "rev-vdW-DF2 relaxation in VASP, with the learned potential PET-MAD-S choosing the steps, 4 runs (36 atoms): 2,006 to 3,630 s each on 16 vCPUs (AMD EPYC).", "single points in VASP, in rev-vdW-DF2, optB88-vdW, BEEF-vdW, 7 runs (54 to 136 atoms): 2,584 to 7,234 s each on 32 vCPUs (AMD EPYC, Intel Xeon).", "single points in VASP, in r²SCAN+rVV10, 5 runs (36 to 136 atoms): 5,395 to 14,361 s each on 32 vCPUs (AMD EPYC).", "single points in VASP, in rev-vdW-DF2, with spin, 3 runs (77 to 136 atoms): 1,408 to 3,144 s each on 32 vCPUs (AMD EPYC).", "single points in VASP, in rev-vdW-DF2, optB88-vdW, BEEF-vdW, 2 runs (36 atoms): 5,137 to 5,262 s each on 16 vCPUs (AMD EPYC, Intel Xeon).", "search over packings with the learned potential PET-MAD-S and D3, 6 runs (47 to 77 atoms): 166 to 517 s each on 16 vCPUs (AMD EPYC, Intel Xeon)."]}